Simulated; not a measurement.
{"reaction": "WF6 + SiH(OSiH3)3 → WHF5 + SiF(OSiH3)3", "site": "SiH(OSiH3)3 stands for a hydride. The surface is silica.", "what": "Exchange. It breaks W–F and Si–H, and makes W–H and Si–F.", "about": "In area-selective deposition, unwanted growth often starts at a few sites or flaws of the surface that should stay bare. This is one first reaction at such a site, of a precursor, a fragment of one, an inhibitor, a co-reactant or a by-product. The second reactant is a small molecule that stands for one site of a surface, and its other groups only cap the bonds that would go on into the solid. It's free in the gas, so it lacks the solid's stiffness, crowding and neighbouring sites, and a cap that bends round and binds can set a value or a trend. Each molecule is taken as a monomer, though some dimerise, as many of Al's do. The entropies and rates are those of two free molecules, so they don't give a chance of sticking to a surface. The reaction was listed by rule, so the same pair may react faster in another way, and its molecules may never have been made. A complex may be held by a cap, and needn't be the lowest. Formulas show which atoms were joined at the start, and no multiple bonds.", "method": {"program": "PySCF 2.15.1, in Gaussian basis sets with density fitting. Elements beyond Kr have scalar-relativistic core potentials, and lighter ones no relativity.", "search": "The learned potential OrbMol-v2 searched each molecule's shapes, conformers and spins. It sought the path from random guesses with the bonds half made, and by drawing the free molecules together, and followed each saddle down on both sides. Isomers of one complex are taken to interconvert freely.", "structures": "The lowest few forms of each molecule and the lowest path's saddles were relaxed in ωB97X-D3(BJ), in def2-TZVP with def2-SVP on C and H. So were that path's intermediates, and the reactants' complex and the deepest one where the potential binds them by over 34 kJ/mol, in one whole spin. That functional also gave the harmonic vibrations (by finite differences), the dipoles, the Mayer bond orders and the Hirshfeld charges, whose free atoms are spherical, spin-restricted Hartree–Fock ones.", "energies": "Single points on those structures in def2-TZVPD, with no counterpoise correction. ωB97M-V is the main method, and each molecule has the spin that is lowest in it. Open shells are unrestricted, and so is a singlet saddle, pair's complex or molecule with a partly filled d shell, where ωB97X-D3(BJ) finds that lower. Those states were tested for stability only in that functional, from which the others start. The d⁰ molecules of Cr, Ru and Os were tested too, unless a doubt says otherwise, but are taken as open shells only where all four functionals prefer that by 8 kJ/mol or more, since exact exchange favours it. Other singlet molecules are restricted and untested. r²SCAN has no exact exchange, and usually puts barriers too low. Spin–orbit coupling is left out, but for the levels of free O, OH and halogen atoms, which are from separate first-order PBE0 runs in our DFT code.", "CCSD(T)": "On restricted Hartree–Fock orbitals with a frozen core, in def2-TZVPP, plus MP2's change on going to def2-QZVPP. It isn't extrapolated to a complete basis. Transition metals' outer s and p shells, and the d shells of Ga to Br and In to I, are correlated in these valence bases with no counterpoise correction, which overbinds their saddles and complexes (by up to 26 kJ/mol, or 39%, in a few tests in MP2).", "thermal_terms": "Ideal gases at 1 bar, of rigid rotors with unscaled harmonic vibrations, each in one conformer. The entropy of modes under about 100 cm⁻¹ is damped by Grimme's formula. All the methods share these terms.", "rates": "Transition-state theory from the free reactants over each saddle, with Eckart's tunnelling. That is in series with their meeting, as hard spheres 5 Å across, and with the products' parting, by detailed balance with such a meeting (or for a single product, with its falling apart at kT/h). They're forward rates, in the limit of high pressure, with any complex in a steady state. An error of 10 kJ/mol changes one eightfold at 300 °C. The shared entropies' error can be tenfold too, and isn't in the spread."}, "known_errors": ["Against measurements on small molecules, ωB97M-V missed three of our five marks. Its reaction enthalpies are off by 7 kJ/mol on average (8%) in 27 cases with no transition metal, which passed, and by 20 (24%) in 14 with one, which missed. Its 16 rates of abstraction are off threefold on average, which passed. Its 12 other rates are off twentyfold, and their changes between like cases by 106%, which missed. The worst are its only two of transition metals: Ti(NMe2)4 with NH3 is ten million times too slow, for no known reason, and Fe(CO)4 with H2, which changes spin, 20,000 times too fast. Its 20 activation energies are off by 7 kJ/mol (42%), which missed. In that order CCSD(T), which lacks that Ti case, is off by 6%, 16%, elevenfold, eightfold and 21%. Four more cases have no calculated rate. Nearly all the rates are of silanes and germanes, and none is of Mo, W, Ru, Rh or Ir, nor of an exchange between centres, a silylation, an addition to an oxo or a transfer of O.", "In 47 random cases with a rate, most of them small, a separate search from other random starts gave one over ten times higher in 1 (2%), by 300,000 times, and over ten times lower in 2.", "DFT refines only the potential's lowest saddle for a stage, unless that fails. ", "No site's model was checked against a measurement on a surface. So a small difference between two sites may be chance."], "molecules": {"WF6": {"spin": "singlet", "reacting_bonds": ["W–F 1.84 Å, order 1.09"], "charges_e": ["W +0.99"], "dipole_D": 0.0, "symmetry_number": 24}, "SiH(OSiH3)3": {"spin": "singlet", "reacting_bonds": ["Si–H 1.47 Å, order 0.97"], "charges_e": ["Si +0.56"], "dipole_D": 0.9, "symmetry_number": 3}, "WHF5": {"spin": "singlet", "reacting_bonds": ["W–H 1.71 Å, order 0.95"], "charges_e": ["W +0.91"], "dipole_D": 0.73, "symmetry_number": 1}, "SiF(OSiH3)3": {"spin": "singlet", "reacting_bonds": ["Si–F 1.58 Å, order 1.22"], "charges_e": ["Si +0.63"], "dipole_D": 2.32, "symmetry_number": 3}}, "reaction_enthalpy_at_298_K_kJ_mol": {"ωB97M-V": 12.9, "PW6B95-D3(BJ)": 16.2, "PBE0-D3(BJ)": 18.0, "r²SCAN-D4": 26.4, "CCSD(T)": 7.7, "range": "18.7 kJ/mol, 115% of their mean size", "signs": "agree"}, "of_which_zero_point_kJ_mol": -1.5, "reaction_entropy_at_298_K_J_mol_K": 38.4, "ωB97M-V_reaction_free_energy_at_1_bar_kJ_mol": {"100 °C": -1.0, "200 °C": -4.1, "300 °C": -7.2, "400 °C": -10.1}, "paths": [{"whole_spin": "singlet", "tries": 176, "path": "The lowest found. A lower one may exist.", "stages": [{"saddle_between": "the reactants' complex and the products' complex, by descents on the potential, whose saddle is like this one", "imaginary_mode_cm-1": "46i", "enthalpy_over_the_free_reactants_at_298_K_kJ_mol": {"ωB97M-V": 92.1, "PW6B95-D3(BJ)": 85.0, "PBE0-D3(BJ)": 89.6, "r²SCAN-D4": 83.8, "range": "8.3 kJ/mol, 9% of their mean size", "signs": "agree"}, "of_which_zero_point_kJ_mol": 5.5, "entropy_at_298_K_J_mol_K": -173.6, "parting": ["W–F 2.07 Å, order 0.52", "Si–H 1.64 Å, order 0.42"], "forming": ["W–H 1.81 Å, order 0.51", "Si–F 1.89 Å, order 0.53"], "other_bonds_between_the_two": ["W–Si 3.03 Å, order 0.18"], "charge_on_the_first_reactants_atoms_e": -0.03, "structure_Å": "W 0.00 0.00 0.00; F 0.53 -1.38 1.08; F 1.42 1.00 0.64; F -0.61 0.83 1.79; F -0.99 1.39 -0.66; F 1.12 -0.02 -1.47; F -0.77 -1.30 -1.10; Si -3.89 -2.52 1.70; H -2.65 -3.31 1.48; H -4.93 -2.91 0.72; H -4.38 -2.74 3.08; O -3.56 -0.92 1.47; Si -2.32 0.04 1.95; H -1.65 -0.51 0.56; O -1.86 -0.64 3.34; Si -0.69 -0.42 4.50; H -0.63 1.01 4.88; H -1.09 -1.25 5.66; H 0.62 -0.87 3.98; O -2.96 1.52 1.92; Si -4.47 2.05 1.49; H -5.49 1.45 2.38; H -4.75 1.70 0.08; H -4.46 3.53 1.66"}]}], "rates": {"°C": [100, 200, 300, 400], "log10_rate_constant_cm3_per_molecule_and_s": {"ωB97M-V": [-28.5, -25.7, -23.8, -22.5], "PW6B95-D3(BJ)": [-27.5, -24.9, -23.2, -21.9], "PBE0-D3(BJ)": [-28.1, -25.4, -23.6, -22.3], "r²SCAN-D4": [-27.3, -24.7, -23.0, -21.8], "range": [1.2, 1.0, 0.8, 0.7]}, "ωB97M-V_log10_chance_per_collision": [-18.8, -16.0, -14.2, -12.9], "ωB97M-V_limited_at_300_°C_by": "a saddle", "ωB97M-V_tunnelling_factor_at_the_highest_saddle": [1.0, 1.0, 1.0, 1.0]}, "run_times": ["search over shapes, conformers and spins, with the learned potential OrbMol-v2, 4 runs (7 to 17 atoms): 21 to 73 s each on 4 vCPUs (AMD EPYC, Intel Xeon).", "ωB97X-D3(BJ) relaxations and vibrations, and single points in four functionals, in PySCF, 3 runs (7 to 17 atoms): 213 to 1,118 s each on 8 vCPUs (AMD EPYC, Intel Xeon).", "ωB97X-D3(BJ) relaxations and vibrations, and single points in four functionals, in PySCF (17 atoms): 857 s on 16 vCPUs (AMD EPYC).", "search for a reaction's path, with the learned potential OrbMol-v2, 2 runs (24 atoms): 1,603 to 1,641 s each on 16 vCPUs (AMD EPYC).", "ωB97X-D3(BJ) saddle search and vibrations, and single points in four functionals, in PySCF (24 atoms): 3,867 s on 32 vCPUs (AMD EPYC).", "CCSD(T) in a triple-zeta basis, and MP2 in that and a quadruple-zeta one, in PySCF, 2 runs (7 to 17 atoms): 630 to 1,438 s each on 16 vCPUs (AMD EPYC).", "CCSD(T) in a triple-zeta basis, and MP2 in that and a quadruple-zeta one, in PySCF (7 atoms): 506 s on 8 vCPUs (Intel Xeon).", "CCSD(T) in a triple-zeta basis, and MP2 in that and a quadruple-zeta one, in PySCF (17 atoms): 2,596 s on 32 vCPUs (AMD EPYC)."]}